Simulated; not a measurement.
{"material": "I4/mcm TlInTe₂(100) on I-42d SiO₂(101)", "family": "junctions of semiconductors and insulators", "design": {"substrate": "SiO2 I-42d", "film": "TlInTe2", "fit": 1}, "method": "One abrupt interface between two stoichiometric slabs in vacuum, at 0 K, with the film strained to the substrate. Indices are on the axes of each space group's standard setting. Each crystal was relaxed beforehand in r²SCAN+rVV10 in VASP. The learned potential PET-MAD ranked its faces and endings, and with D3 chose the arrangement, and but for magnetic metals and some other magnets set the film's thinning and inner displacements and each slab's far face, which DFT holds as they are. r²SCAN+rVV10 in our DFT code (PAW, 480 eV, dipole correction) relaxed up to 6 Å on each side of the interface, and the same atoms of each slab alone, for up to three pairs of endings. The values are those of the pair with the highest work of separation less the cost of its two cuts, which is the potential's less what the bare slabs gain in DFT. That pair's bare substrate is then looked up in a table, made once beforehand, of the slabs that this library's calculations relaxed for the same cut of that face. The lowest in the same cell and on the same k-mesh is taken, unless one on another mesh, or in a smaller cell that tiles this one, is clearly lower. Any with more paired anions is passed over. The table's slab is run as it stands, in this cell and on this k-mesh, and here it's 1.31 J/m² lower than the search's own. So the work of separation, the substrate's bare levels and the dipole are that slab's. The bare film is the search's own, and may not be its lowest. The film is then joined to that slab again, as it is wherever under 0.5 J/m² of work is left. On that build the new cell ends 0.13 J/m² below the first, so it's reported, and its positions from the learned potential are that placing's. The single points of both bare slabs are then that build's too, as are the bulk runs that line the slabs up. HSE06's edges are from an earlier build, and keep the places that they have there against the middle of r²SCAN+rVV10's gap. Band edges are those of the unstrained bulk crystals in HSE06, plus any spin–orbit shift, lined up by the atoms' potentials in each slab's middle, and followed to the interface along any field there. The spin–orbit shifts of TlInTe₂ are HSE06's own, on that build. They're how far the whole zone's edges move, against the mean potential, when the coupling is turned on.", "check_against_measurements": {"summary": "The valence offsets were compared with published measurements on 103 pairs, whatever face was measured, and the conduction offsets on 40, many of them derived from measured gaps. They were 0.91 and 0.93 eV off (root mean square). Half of the valence offsets were within 0.38 eV, but 19 missed by over 1 eV, and the worst by 3.9 eV. Sorted afterwards, those with a face that is said to be made neutral by a partly filled plane, or with a warning of a field, did no better than predicting no change, and those with a gap of over 6 eV were about 1.2 eV off. The work and the dipole are unchecked. About a fifth of the library was added after this comparison: most of its magnets, ordered alloys and semimetals, every crystal of over 24 atoms, and those with Pr, Nd or a noble gas.", "properties": {"valence offset": {"bar": "missed, with a mean error in a change of 0.92 eV, against a bar of 0.35 and 1.76 for predicting no change", "least_change_taken_as_resolved": "0.95 eV"}, "conduction offset": {"bar": "missed, with a mean error in a change of 0.70 eV, against a bar of 0.35 and 1.42 for predicting no change", "least_change_taken_as_resolved": "0.95 eV"}}}, "known_limit": "Our DFT code often warns that a k-mesh, which is shifted off Γ, lacks the crystal's symmetry. For 107 bulk crystals with that warning, the HSE06 gaps were within 0.1 eV of VASP's. Its effect on the slabs is untested.", "warnings": ["Nothing tests how far the two crystals would react in time, or whether this interface could be grown. Other faces, endings or oxygen contents can give very different values."], "caution": "Some of these results are doubtful; see the notes after them.", "substrate": {"formula": "SiO2", "space_group": "I-42d", "lattice_lengths_A": [4.886, 4.886, 7.298], "face": "(101)", "cells_in_the_ending": 2, "outer_planes_before_relaxing": "O, Si₂O₂ at 1.6 Å, O₂ at 2.0 Å, Si₂O₂ at 2.5 Å", "on_the_relaxed_bare_face": "each element's outermost atom lies at a depth of 0.0 Å for O and 1.2 Å for Si", "hse06_gap_eV": 7.83, "r2scan_rvv10_gap_without_spin_orbit_coupling_eV": 6.54, "spin_orbit_coupling_included": false, "bare_ionisation_energy_eV": 9.96, "bare_electron_affinity_eV": 2.14}, "film": {"formula": "TlInTe2", "space_group": "I4/mcm", "lattice_lengths_A": [8.534, 8.534, 7.23], "face": "(100)", "cells_in_the_ending": 1, "outer_planes_before_relaxing": "Te₂, Tl₂In₂ at 1.5 Å", "on_the_relaxed_bare_face": "each element's outermost atom lies at a depth of 0.0 Å for Te, 1.4 Å for In and 1.7 Å for Tl", "note": "The lattice lengths are the unstrained crystal's, and the bare levels the strained film's.", "hse06_gap_eV": 0.84, "r2scan_rvv10_gap_without_spin_orbit_coupling_eV": 0.75, "spin_orbit_coupling_included": true, "bare_ionisation_energy_eV": 5.47, "bare_electron_affinity_eV": 4.63}, "fit": "2 cells of TlInTe₂(100) on 6 of SiO₂(101), with [010] along [10-1], in 128.7 Å² and 276 atoms; the film is strained by +2.9% and +1.4% in the plane and −1.5% along its normal", "values": {"valence_offset_eV": 4.73, "conduction_offset_eV": -2.25, "work_of_separation_J_per_m2": 0.16, "shortest_distance_across_A": 3.28, "interface_dipole_eV": 0.24, "alignment": "straddling (type I), with the lower conduction edge in TlInTe₂ and the higher valence edge in TlInTe₂"}, "standard_errors": {}, "definitions": {"valence_offset_eV": "The film's valence edge less the substrate's.", "conduction_offset_eV": "The film's conduction edge less the substrate's.", "work_of_separation_J_per_m2": "The energy to part the interface into two relaxed slabs, with the film still strained.", "shortest_distance_across_A": "The shortest distance between an atom of the substrate and one of the film.", "interface_dipole_eV": "How far joining raises the film's levels against the substrate's, from where a common vacuum level puts them."}, "search": ["the learned potential PET-MAD, with D3's dispersion, relaxed 32 placings of 2 pairs of endings, and has a work of separation of 1.29 J/m² for the first joined cell, against its own bare slabs", "SiO₂(101) is made neutral by a partly filled outer plane, and ends, before relaxing and in 2 cells of its face, in O, Si₂O₂ at 1.6 Å, O₂ at 2.0 Å, Si₂O₂ at 2.5 Å", "TlInTe₂ ends, before relaxing and in one cell of its face, in Te₂, Tl₂In₂ at 1.5 Å"], "other_endings": ["with SiO₂ ending in O, O at 0.4 Å, Si₂O at 0.9 Å, O₂ at 2.5 Å, the search's own cells rank 0.26 J/m² behind in the same DFT, and that pair was taken no further"], "bonding": "shortest distance across 3.28 Å (Te–O, the film's atom first); contacts within 1.17 times their covalent radii and 0.7 Å of both atoms' shortest: none", "structure": {"cell_A": [[0.0, 8.782, 0.0], [-14.657, 0.0, 0.0], [0.0, 0.0, 60.48]], "symbols": "O Si Si O O O O O O Si Si O O Si Si O O O O O O Si Si O O Si Si O O O O O O Si Si O O Si Si O O O O O O Si Si O O Si Si O O O O O O Si Si O O Si Si O O O O O O Si Si O O Si Si O O O O O O Si Si O O Si Si O O O O O O Si Si O O Si Si O O O O O O Si Si O O Si Si O O O O O O Si Si O O Si Si O O O O O O Si Si O O Si Si O O O O O O Si Si O O Si Si O O O O O O Si Si O O Si Si O O O O O O Si Si O O Si Si O O O O O O Si Si O Te Te Tl Tl In In Te Te Te Te Tl Tl In In Te Te Te Te Tl Tl In In Te Te Te Te Tl Tl In In Te Te Te Te Tl Tl In In Te Te Te Te Tl Tl In In Te Te Te Te Tl Tl In In Te Te Te Te Tl Tl In In Te Te Te Te Tl Tl In In Te Te Te Te Tl Tl In In Te Te Te Te Tl Tl In In Te Te Te Te Tl Tl In In Te Te", "substrate_atoms": 180, "positions_from_the_learned_potential_A": [[-6.8, 2.51, 7.26], [-10.04, 6.59, 9.31], [-7.37, 2.22, 8.65], [-6.22, 5.54, 8.86], [-8.61, 1.14, 8.83], [-8.03, 3.58, 9.44], [-5.52, 8.09, 9.35], [-8.59, 6.15, 9.69], [-6.24, 1.76, 9.8], [-7.44, 4.97, 9.83], [-4.94, 0.84, 9.81], [-6.82, 5.14, 11.31], [-9.27, 0.66, 11.32], [-9.77, 0.63, 12.85], [-7.33, 5.02, 12.85], [-6.11, 8.36, 12.92], [-8.55, 3.97, 12.92], [-7.86, 6.46, 13.36], [-5.41, 2.07, 13.36], [-8.55, 0.16, 13.8], [-6.11, 4.56, 13.8], [-7.33, 7.9, 13.87], [-4.89, 3.5, 13.87], [-6.8, 7.82, 15.39], [-9.24, 3.43, 15.39], [-9.77, 3.35, 16.91], [-7.33, 7.74, 16.91], [-6.11, 2.3, 16.98], [-8.55, 6.69, 16.98], [-7.86, 0.39, 17.42], [-5.41, 4.78, 17.42], [-8.55, 2.88, 17.86], [-6.11, 7.27, 17.86], [-7.33, 1.83, 17.93], [-4.89, 6.22, 17.93], [-6.8, 1.75, 19.45], [-9.24, 6.14, 19.45], [-9.77, 6.06, 20.97], [-7.33, 1.67, 20.97], [-6.11, 5.01, 21.04], [-8.55, 0.62, 21.04], [-7.86, 3.11, 21.48], [-5.41, 7.5, 21.48], [-8.56, 5.6, 21.92], [-6.09, 1.21, 21.92], [-7.33, 4.57, 21.99], [-4.89, 0.14, 22.0], [-6.75, 4.73, 23.5], [-9.32, 8.64, 23.52], [-9.14, 7.7, 24.82], [-7.1, 2.97, 25.99], [-5.31, 6.48, 24.99], [-8.09, 2.32, 24.81], [-6.96, 4.59, 26.0], [-4.27, 0.03, 26.01], [-7.74, 6.91, 24.78], [-5.65, 2.29, 25.98], [-6.71, 5.68, 24.82], [-4.18, 1.66, 25.99], [-8.09, 2.32, 27.16], [-1.91, 2.51, 7.26], [-5.15, 6.59, 9.31], [-2.48, 2.22, 8.65], [-1.34, 5.54, 8.86], [-3.72, 1.14, 8.83], [-3.14, 3.58, 9.44], [-0.63, 8.09, 9.35], [-3.71, 6.15, 9.69], [-1.35, 1.76, 9.8], [-2.56, 4.97, 9.83], [-0.05, 0.84, 9.81], [-1.93, 5.14, 11.31], [-4.38, 0.66, 11.32], [-4.89, 0.63, 12.85], [-2.44, 5.02, 12.85], [-1.22, 8.36, 12.92], [-3.66, 3.97, 12.92], [-2.97, 6.46, 13.36], [-0.53, 2.07, 13.36], [-3.66, 0.16, 13.8], [-1.22, 4.56, 13.8], [-2.44, 7.9, 13.87], [0.0, 3.5, 13.87], [-1.92, 7.82, 15.39], [-4.36, 3.43, 15.39], [-4.89, 3.35, 16.91], [-2.44, 7.74, 16.91], [-1.22, 2.3, 16.98], [-3.66, 6.69, 16.98], [-2.97, 0.39, 17.42], [-0.53, 4.78, 17.42], [-3.66, 2.88, 17.86], [-1.22, 7.27, 17.86], [-2.44, 1.83, 17.93], [0.0, 6.22, 17.93], [-1.92, 1.75, 19.45], [-4.36, 6.14, 19.45], [-4.89, 6.06, 20.97], [-2.44, 1.67, 20.97], [-1.22, 5.01, 21.04], [-3.66, 0.62, 21.04], [-2.97, 3.11, 21.48], [-0.53, 7.5, 21.48], [-3.68, 5.6, 21.92], [-1.21, 1.21, 21.92], [-2.44, 4.57, 21.99], [-0.0, 0.14, 22.0], [-1.87, 4.73, 23.5], [-4.44, 8.64, 23.52], [-4.26, 7.7, 24.82], [-2.22, 2.97, 25.99], [-0.42, 6.48, 24.99], [-3.2, 2.32, 24.81], [-2.08, 4.59, 26.0], [-14.04, 0.03, 26.01], [-2.85, 6.91, 24.78], [-0.76, 2.29, 25.98], [-1.82, 5.68, 24.82], [-13.95, 1.66, 25.99], [-3.2, 2.32, 27.16], [-11.68, 2.51, 7.26], [-0.27, 6.59, 9.31], [-12.25, 2.22, 8.65], [-11.11, 5.54, 8.86], [-13.49, 1.14, 8.83], [-12.92, 3.58, 9.44], [-10.41, 8.09, 9.35], [-13.48, 6.15, 9.69], [-11.12, 1.76, 9.8], [-12.33, 4.97, 9.83], [-9.82, 0.84, 9.81], [-11.7, 5.14, 11.31], [-14.15, 0.66, 11.32], [0.0, 0.63, 12.85], [-12.21, 5.02, 12.85], [-10.99, 8.36, 12.92], [-13.44, 3.97, 12.92], [-12.74, 6.46, 13.36], [-10.3, 2.07, 13.36], [-13.44, 0.16, 13.8], [-10.99, 4.56, 13.8], [-12.21, 7.9, 13.87], [-9.77, 3.5, 13.87], [-11.69, 7.82, 15.39], [-14.13, 3.43, 15.39], [0.0, 3.35, 16.91], [-12.21, 7.74, 16.91], [-10.99, 2.3, 16.98], [-13.44, 6.69, 16.98], [-12.74, 0.39, 17.42], [-10.3, 4.78, 17.42], [-13.44, 2.88, 17.86], [-10.99, 7.27, 17.86], [-12.21, 1.83, 17.93], [-9.77, 6.22, 17.93], [-11.69, 1.75, 19.45], [-14.13, 6.14, 19.45], [0.0, 6.06, 20.97], [-12.21, 1.67, 20.97], [-10.99, 5.01, 21.04], [-13.44, 0.62, 21.04], [-12.74, 3.11, 21.48], [-10.3, 7.5, 21.48], [-13.45, 5.6, 21.92], [-10.98, 1.21, 21.92], [-12.21, 4.57, 21.99], [-9.77, 0.14, 22.0], [-11.64, 4.73, 23.5], [-14.21, 8.64, 23.52], [-14.03, 7.7, 24.82], [-11.99, 2.97, 25.99], [-10.19, 6.48, 24.99], [-12.97, 2.32, 24.81], [-11.85, 4.59, 26.0], [-9.16, 0.03, 26.01], [-12.63, 6.91, 24.78], [-10.53, 2.29, 25.98], [-11.59, 5.68, 24.82], [-9.06, 1.66, 25.99], [-12.97, 2.32, 27.16], [-4.76, 3.92, 53.21], [-8.43, 0.73, 53.22], [-6.59, 6.72, 51.53], [-2.93, 6.72, 51.53], [-6.6, 2.32, 51.81], [-2.93, 2.32, 51.81], [-4.77, 0.77, 50.26], [-8.43, 3.88, 50.26], [-1.1, 8.26, 48.95], [-4.77, 5.18, 48.95], [-2.94, 2.33, 47.43], [-6.6, 2.33, 47.43], [-2.94, 6.72, 47.43], [-6.6, 6.72, 47.43], [-8.44, 5.16, 45.93], [-4.77, 8.28, 45.93], [-4.77, 3.88, 44.74], [-8.43, 0.77, 44.74], [-6.6, 6.72, 43.23], [-2.94, 6.72, 43.23], [-6.6, 2.33, 43.23], [-2.94, 2.33, 43.23], [-4.77, 0.77, 41.72], [-8.43, 3.88, 41.72], [-1.11, 8.27, 40.53], [-4.77, 5.16, 40.53], [-2.94, 2.33, 39.02], [-6.6, 2.33, 39.02], [-2.94, 6.72, 39.02], [-6.6, 6.72, 39.02], [-8.44, 5.16, 37.52], [-4.77, 8.28, 37.52], [-4.77, 3.88, 36.32], [-8.43, 0.77, 36.32], [-6.6, 6.72, 34.82], [-2.94, 6.72, 34.82], [-6.6, 2.33, 34.82], [-2.94, 2.33, 34.82], [-4.77, 0.77, 33.32], [-8.43, 3.88, 33.32], [-1.11, 8.27, 32.07], [-4.78, 5.17, 32.07], [-3.11, 2.08, 30.74], [-6.77, 2.58, 30.73], [-2.91, 6.67, 30.5], [-6.58, 6.77, 30.5], [-8.37, 5.16, 29.06], [-4.71, 8.27, 29.06], [-12.09, 3.92, 53.21], [-1.1, 0.73, 53.22], [-13.92, 6.72, 51.53], [-10.25, 6.72, 51.53], [-13.93, 2.32, 51.81], [-10.26, 2.32, 51.81], [-12.09, 0.77, 50.26], [-1.1, 3.88, 50.26], [-8.43, 8.26, 48.95], [-12.1, 5.18, 48.95], [-10.26, 2.33, 47.43], [-13.93, 2.33, 47.43], [-10.27, 6.72, 47.43], [-13.93, 6.72, 47.43], [-1.11, 5.16, 45.93], [-12.1, 8.28, 45.93], [-12.1, 3.88, 44.74], [-1.11, 0.77, 44.74], [-13.93, 6.72, 43.23], [-10.27, 6.72, 43.23], [-13.93, 2.33, 43.23], [-10.27, 2.33, 43.23], [-12.1, 0.77, 41.72], [-1.11, 3.88, 41.72], [-8.43, 8.27, 40.53], [-12.1, 5.16, 40.53], [-10.26, 2.33, 39.02], [-13.93, 2.33, 39.02], [-10.27, 6.72, 39.02], [-13.93, 6.72, 39.02], [-1.11, 5.16, 37.52], [-12.1, 8.28, 37.52], [-12.1, 3.88, 36.32], [-1.11, 0.77, 36.32], [-13.93, 6.72, 34.82], [-10.27, 6.72, 34.82], [-13.93, 2.33, 34.82], [-10.27, 2.33, 34.82], [-12.1, 0.77, 33.32], [-1.1, 3.89, 33.32], [-8.44, 8.27, 32.07], [-12.1, 5.17, 32.07], [-10.44, 2.08, 30.74], [-14.1, 2.58, 30.73], [-10.24, 6.67, 30.5], [-13.9, 6.77, 30.5], [-1.04, 5.17, 29.06], [-12.04, 8.27, 29.06]], "relaxed_positions_A": [[-6.8, 2.51, 7.26], [-10.04, 6.59, 9.31], [-7.37, 2.22, 8.65], [-6.22, 5.54, 8.86], [-8.61, 1.14, 8.83], [-8.03, 3.58, 9.44], [-5.52, 8.09, 9.35], [-8.59, 6.15, 9.69], [-6.24, 1.76, 9.8], [-7.44, 4.97, 9.83], [-4.94, 0.84, 9.81], [-6.82, 5.14, 11.31], [-9.27, 0.66, 11.32], [-9.77, 0.63, 12.85], [-7.33, 5.02, 12.85], [-6.11, 8.36, 12.92], [-8.55, 3.97, 12.92], [-7.86, 6.46, 13.36], [-5.41, 2.07, 13.36], [-8.55, 0.16, 13.8], [-6.11, 4.56, 13.8], [-7.33, 7.9, 13.87], [-4.89, 3.5, 13.87], [-6.8, 7.82, 15.39], [-9.24, 3.43, 15.39], [-9.77, 3.35, 16.91], [-7.33, 7.74, 16.91], [-6.11, 2.3, 16.98], [-8.55, 6.69, 16.98], [-7.86, 0.39, 17.42], [-5.41, 4.78, 17.42], [-8.55, 2.88, 17.86], [-6.11, 7.27, 17.86], [-7.33, 1.83, 17.93], [-4.89, 6.22, 17.93], [-6.8, 1.75, 19.45], [-9.24, 6.14, 19.45], [-9.77, 6.06, 20.97], [-7.33, 1.67, 20.97], [-6.11, 5.01, 21.04], [-8.55, 0.62, 21.04], [-7.86, 3.11, 21.48], [-5.41, 7.5, 21.48], [-8.56, 5.6, 21.92], [-6.09, 1.21, 21.92], [-7.33, 4.57, 21.99], [-4.89, 0.14, 21.99], [-6.76, 4.73, 23.5], [-9.31, 8.64, 23.52], [-9.14, 7.69, 24.83], [-7.09, 2.95, 25.99], [-5.29, 6.47, 24.98], [-8.12, 2.33, 24.84], [-6.92, 4.56, 26.0], [-4.22, 0.03, 25.98], [-7.73, 6.91, 24.8], [-5.64, 2.26, 25.98], [-6.7, 5.68, 24.83], [-4.16, 1.64, 25.98], [-8.04, 2.28, 27.19], [-1.91, 2.51, 7.26], [-5.15, 6.59, 9.31], [-2.48, 2.22, 8.65], [-1.34, 5.54, 8.86], [-3.72, 1.14, 8.83], [-3.14, 3.58, 9.44], [-0.63, 8.09, 9.35], [-3.71, 6.15, 9.69], [-1.35, 1.76, 9.8], [-2.56, 4.97, 9.83], [-0.05, 0.84, 9.81], [-1.93, 5.14, 11.31], [-4.38, 0.66, 11.32], [-4.89, 0.63, 12.85], [-2.44, 5.02, 12.85], [-1.22, 8.36, 12.92], [-3.66, 3.97, 12.92], [-2.97, 6.46, 13.36], [-0.53, 2.07, 13.36], [-3.66, 0.16, 13.8], [-1.22, 4.56, 13.8], [-2.44, 7.9, 13.87], [0.0, 3.5, 13.87], [-1.92, 7.82, 15.39], [-4.36, 3.43, 15.39], [-4.89, 3.35, 16.91], [-2.44, 7.74, 16.91], [-1.22, 2.3, 16.98], [-3.66, 6.69, 16.98], [-2.97, 0.39, 17.42], [-0.53, 4.78, 17.42], [-3.66, 2.88, 17.86], [-1.22, 7.27, 17.86], [-2.44, 1.83, 17.93], [0.0, 6.22, 17.93], [-1.92, 1.75, 19.45], [-4.36, 6.14, 19.45], [-4.89, 6.06, 20.97], [-2.44, 1.67, 20.97], [-1.22, 5.01, 21.04], [-3.66, 0.62, 21.04], [-2.97, 3.11, 21.48], [-0.53, 7.5, 21.48], [-3.68, 5.6, 21.92], [-1.21, 1.21, 21.92], [-2.44, 4.57, 21.99], [0.0, 0.14, 22.0], [-1.85, 4.73, 23.49], [-4.45, 8.66, 23.51], [-4.25, 7.69, 24.8], [-2.22, 2.99, 25.98], [-0.42, 6.47, 24.99], [-3.2, 2.32, 24.81], [-2.13, 4.6, 25.97], [-14.07, 0.05, 26.02], [-2.84, 6.92, 24.71], [-0.76, 2.33, 25.98], [-1.82, 5.69, 24.8], [-13.95, 1.67, 26.0], [-3.2, 2.33, 27.16], [-11.68, 2.51, 7.26], [-0.27, 6.59, 9.31], [-12.25, 2.22, 8.65], [-11.11, 5.54, 8.86], [-13.49, 1.14, 8.83], [-12.92, 3.58, 9.44], [-10.41, 8.09, 9.35], [-13.48, 6.15, 9.69], [-11.12, 1.76, 9.8], [-12.33, 4.97, 9.83], [-9.82, 0.84, 9.81], [-11.7, 5.14, 11.31], [-14.15, 0.66, 11.32], [0.0, 0.63, 12.85], [-12.21, 5.02, 12.85], [-10.99, 8.36, 12.92], [-13.44, 3.97, 12.92], [-12.74, 6.46, 13.36], [-10.3, 2.07, 13.36], [-13.44, 0.16, 13.8], [-10.99, 4.56, 13.8], [-12.21, 7.9, 13.87], [-9.77, 3.5, 13.87], [-11.69, 7.82, 15.39], [-14.13, 3.43, 15.39], [0.0, 3.35, 16.91], [-12.21, 7.74, 16.91], [-10.99, 2.3, 16.98], [-13.44, 6.69, 16.98], [-12.74, 0.39, 17.42], [-10.3, 4.78, 17.42], [-13.44, 2.88, 17.86], [-10.99, 7.27, 17.86], [-12.21, 1.83, 17.93], [-9.77, 6.22, 17.93], [-11.69, 1.75, 19.45], [-14.13, 6.14, 19.45], [0.0, 6.06, 20.97], [-12.21, 1.67, 20.97], [-10.99, 5.01, 21.04], [-13.44, 0.62, 21.04], [-12.74, 3.11, 21.48], [-10.3, 7.5, 21.48], [-13.45, 5.6, 21.92], [-10.98, 1.21, 21.92], [-12.21, 4.57, 22.0], [-9.77, 0.14, 22.0], [-11.65, 4.74, 23.51], [-14.21, 8.65, 23.52], [-14.03, 7.7, 24.84], [-11.98, 2.98, 26.03], [-10.19, 6.47, 24.98], [-12.94, 2.31, 24.85], [-11.84, 4.6, 26.02], [-9.17, 0.02, 26.02], [-12.62, 6.93, 24.8], [-10.53, 2.3, 26.1], [-11.6, 5.69, 24.83], [-9.06, 1.64, 26.03], [-13.01, 2.36, 27.19], [-4.76, 3.92, 53.16], [-8.42, 0.73, 53.17], [-6.59, 6.73, 51.48], [-2.92, 6.73, 51.48], [-6.59, 2.33, 51.76], [-2.93, 2.32, 51.76], [-4.76, 0.77, 50.21], [-8.42, 3.88, 50.21], [-1.1, 8.26, 48.9], [-4.77, 5.18, 48.9], [-2.93, 2.33, 47.38], [-6.6, 2.33, 47.38], [-2.93, 6.72, 47.38], [-6.6, 6.72, 47.38], [-8.43, 5.17, 45.87], [-4.77, 8.28, 45.87], [-4.77, 3.89, 44.68], [-8.43, 0.78, 44.68], [-6.6, 6.72, 43.18], [-2.93, 6.72, 43.17], [-6.6, 2.33, 43.18], [-2.93, 2.33, 43.17], [-4.77, 0.78, 41.67], [-8.43, 3.89, 41.67], [-1.1, 8.28, 40.48], [-4.77, 5.17, 40.48], [-2.93, 2.33, 38.97], [-6.6, 2.33, 38.97], [-2.93, 6.72, 38.97], [-6.6, 6.72, 38.97], [-8.43, 5.17, 37.46], [-4.77, 8.28, 37.46], [-4.77, 3.89, 36.27], [-8.43, 0.78, 36.27], [-6.6, 6.72, 34.76], [-2.93, 6.72, 34.76], [-6.6, 2.33, 34.76], [-2.93, 2.33, 34.76], [-4.76, 0.79, 33.25], [-8.43, 3.88, 33.25], [-1.11, 8.31, 32.05], [-4.78, 5.12, 32.06], [-3.11, 2.09, 30.61], [-6.82, 2.57, 30.63], [-2.91, 6.66, 30.55], [-6.61, 6.75, 30.59], [-8.41, 5.21, 29.09], [-4.76, 8.26, 29.16], [-12.09, 3.92, 53.16], [-1.1, 0.73, 53.17], [-13.92, 6.73, 51.48], [-10.25, 6.73, 51.48], [-13.92, 2.33, 51.76], [-10.26, 2.32, 51.76], [-12.09, 0.77, 50.21], [-1.1, 3.88, 50.21], [-8.43, 8.26, 48.9], [-12.09, 5.18, 48.9], [-10.26, 2.33, 47.38], [-13.93, 2.33, 47.38], [-10.26, 6.72, 47.38], [-13.93, 6.72, 47.38], [-1.1, 5.17, 45.87], [-12.09, 8.28, 45.87], [-12.09, 3.89, 44.68], [-1.1, 0.78, 44.68], [-13.92, 6.72, 43.18], [-10.26, 6.72, 43.17], [-13.93, 2.33, 43.18], [-10.26, 2.33, 43.17], [-12.09, 0.78, 41.67], [-1.1, 3.89, 41.67], [-8.43, 8.28, 40.48], [-12.09, 5.17, 40.48], [-10.26, 2.33, 38.97], [-13.93, 2.33, 38.97], [-10.26, 6.72, 38.97], [-13.93, 6.72, 38.97], [-1.1, 5.17, 37.46], [-12.09, 8.28, 37.46], [-12.09, 3.89, 36.27], [-1.1, 0.78, 36.27], [-13.92, 6.72, 34.76], [-10.26, 6.72, 34.76], [-13.93, 2.33, 34.76], [-10.26, 2.33, 34.76], [-12.09, 0.78, 33.25], [-1.1, 3.88, 33.25], [-8.46, 8.3, 32.1], [-12.12, 5.16, 32.08], [-10.46, 2.05, 30.65], [-14.08, 2.61, 30.62], [-10.25, 6.68, 30.55], [-13.88, 6.8, 30.53], [-1.01, 5.21, 29.08], [-12.0, 8.24, 29.02]], "largest_force_eV_per_A": 0.019}, "notes_on_the_results": {"warnings": ["Alone, the slab of SiO₂ has states deep in its gap, as a face that isn't fully reconstructed does. Its bare levels, the dipole and the work may therefore be far from a real surface's, and so may the line-up where the crystals hardly bond.", "The joined cell has rearranged, moving an atom of Si in SiO₂ by 2.1 Å, and another search could end elsewhere.", "Alone, the slab of SiO₂ has rearranged, moving an atom of Si by 2.1 Å, much as in the joined cell. Its bare levels are that slab's, and the work is measured against it.", "The comparison with measurements had each search's own bare slabs and joined cell, so it doesn't test a work that is found this way.", "The comparison with measurements had no search of the whole zone, and took every spin–orbit shift from r²SCAN, so it doesn't test how the edges of TlInTe₂ are found here."]}, "run_times": ["structure search with the learned potential PET-MAD and D3 (276 atoms): 981 s on 16 vCPUs (Intel Xeon).", "r²SCAN+rVV10 potentials and edges of a bulk crystal in our DFT code, 2 runs (6 to 8 atoms): 6 to 8 s each on 16 vCPUs (AMD EPYC, Intel Xeon).", "HSE06 band edges of a bulk crystal in our DFT code, 2 runs (6 to 8 atoms): 8 to 12 s each on 16 vCPUs (AMD EPYC).", "r²SCAN+rVV10 relaxation of a slab in our DFT code, 4 runs (96 to 276 atoms): 161 to 1,333 s each on 16 vCPUs (Intel Xeon).", "r²SCAN+rVV10 single point of a slab in our DFT code, 2 runs (276 atoms): 399 to 449 s each on 60 vCPUs (AMD EPYC, Intel Xeon).", "r²SCAN+rVV10 single point of a slab in our DFT code, 3 runs (96 to 180 atoms): 155 to 550 s each on 16 vCPUs (Intel Xeon).", "r²SCAN+rVV10 relaxation of a slab in our DFT code (276 atoms): 3,616 s on 60 vCPUs (Intel Xeon).", "r²SCAN+rVV10 relaxation of a slab in our DFT code, with no result as it stopped with an error, 2 runs: 3,880 to 4,210 s each on 16 vCPUs (Intel Xeon).", "r²SCAN+rVV10 single point of the table's slab in our DFT code (180 atoms): 92 s on 16 vCPUs (Intel Xeon).", "r²SCAN+rVV10 single point of a slab in our DFT code, 2 runs (276 atoms): 337 to 382 s each on 32 vCPUs (AMD EPYC, Intel Xeon).", "r²SCAN+rVV10 single point of a slab in our DFT code, 2 runs (96 to 180 atoms): 70 to 108 s each on 16 vCPUs (AMD EPYC, Intel Xeon).", "potentials and band edges of a bulk crystal in our DFT code, in r²SCAN+rVV10, 2 runs (6 to 8 atoms): 9 to 20 s each on 16 vCPUs (AMD EPYC, Intel Xeon).", "search of a film's placings with the learned potential PET-MAD and D3 (276 atoms): 164 s on 16 vCPUs (Intel Xeon).", "r²SCAN+rVV10 relaxation of a slab in our DFT code (276 atoms): 608 s on 32 vCPUs (Intel Xeon).", "HSE06 band edges of SiO₂, at listed points and over the zone, in our DFT code (6 atoms): 9 s on 16 vCPUs (AMD EPYC).", "HSE06 band edges of TlInTe₂, at listed points and over the zone, in our DFT code (8 atoms): 14 s on 16 vCPUs (Intel Xeon).", "HSE06 band edges of TlInTe₂ over the zone, without and with spin–orbit coupling, each started from r²SCAN, in our DFT code (8 atoms): 104 s on 16 vCPUs (Intel Xeon)."]}